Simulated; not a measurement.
{"material": "P4₂/mnm MgF₂(110) on Pm-3m SrTiO₃(100)", "family": "junctions of semiconductors and insulators", "design": {"substrate": "SrTiO3", "film": "MgF2", "fit": 1}, "method": "One abrupt interface between two stoichiometric slabs in vacuum, at 0 K, with the film strained to the substrate. Indices are on the axes of each space group's standard setting. Each crystal was relaxed beforehand in r²SCAN+rVV10 in VASP. The learned potential PET-MAD ranked its faces and endings, and with D3 chose the arrangement, and but for magnetic metals and some other magnets set the film's thinning and inner displacements and each slab's far face, which DFT holds as they are. r²SCAN+rVV10 in our DFT code (PAW, 480 eV, dipole correction) relaxed up to 6 Å on each side of the interface, and the same atoms of each slab alone, for up to three pairs of endings. The values are those of the pair with the highest work of separation less the cost of its two cuts, which is the potential's less what the bare slabs gain in DFT. Band edges are those of the unstrained bulk crystals in HSE06, plus any spin–orbit shift from r²SCAN in VASP, lined up by the atoms' potentials in each slab's middle, and followed to the interface along any field there.", "check_against_measurements": {"summary": "The valence offsets were compared with published measurements on 103 pairs, whatever face was measured, and the conduction offsets on 40, many of them derived from measured gaps. They were 0.91 and 0.93 eV off (root mean square). Half of the valence offsets were within 0.38 eV, but 19 missed by over 1 eV, and the worst by 3.9 eV. Sorted afterwards, those with a face that is said to be made neutral by a partly filled plane, or with a warning of a field, did no better than predicting no change, and those with a gap of over 6 eV were about 1.2 eV off. The work and the dipole are unchecked. About a fifth of the library was added after this comparison: most of its magnets, ordered alloys and semimetals, every crystal of over 24 atoms, and those with Pr, Nd or a noble gas.", "properties": {"valence offset": {"bar": "missed, with a mean error in a change of 0.92 eV, against a bar of 0.35 and 1.76 for predicting no change", "least_change_taken_as_resolved": "0.95 eV"}, "conduction offset": {"bar": "missed, with a mean error in a change of 0.70 eV, against a bar of 0.35 and 1.42 for predicting no change", "least_change_taken_as_resolved": "0.95 eV"}}}, "warnings": ["Nothing tests how far the two crystals would react in time, or whether this interface could be grown. Other faces, endings or oxygen contents can give very different values."], "substrate": {"formula": "SrTiO3", "space_group": "Pm-3m", "lattice_lengths_A": [3.902, 3.902, 3.902], "face": "(100)", "cells_in_the_ending": 1, "outer_planes_before_relaxing": "TiO₂, SrO at 2.0 Å", "on_the_relaxed_bare_face": "each element's outermost atom lies at a depth of 0.0 Å for O, 0.1 Å for Ti and 1.8 Å for Sr", "hse06_gap_eV": 3.34, "r2scan_rvv10_gap_without_spin_orbit_coupling_eV": 2.27, "spin_orbit_coupling_included": true, "bare_ionisation_energy_eV": 7.16, "bare_electron_affinity_eV": 3.83}, "film": {"formula": "MgF2", "space_group": "P4_2/mnm", "lattice_lengths_A": [4.586, 4.586, 3.027], "face": "(110)", "cells_in_the_ending": 1, "outer_planes_before_relaxing": "F, Mg₂F₂ at 1.3 Å, F at 2.6 Å", "on_the_relaxed_bare_face": "each element's outermost atom lies at a depth of 0.0 Å for F and 1.1 Å for Mg", "note": "The lattice lengths are the unstrained crystal's, and the bare levels the strained film's.", "hse06_gap_eV": 9.63, "r2scan_rvv10_gap_without_spin_orbit_coupling_eV": 8.14, "spin_orbit_coupling_included": false, "bare_ionisation_energy_eV": 11.28, "bare_electron_affinity_eV": 1.65}, "fit": "4 cells of MgF₂(110) on 5 of SrTiO₃(100), with [1-1-2] along [012], in 76.1 Å² and 269 atoms; the film is strained by +1.9% and −4.9% in the plane and −0.2% along its normal", "values": {"valence_offset_eV": -3.35, "conduction_offset_eV": 2.95, "work_of_separation_J_per_m2": 0.83, "shortest_distance_across_A": 1.99, "interface_dipole_eV": 0.77, "alignment": "straddling (type I), with the lower conduction edge in SrTiO₃ and the higher valence edge in SrTiO₃"}, "standard_errors": {}, "definitions": {"valence_offset_eV": "The film's valence edge less the substrate's.", "conduction_offset_eV": "The film's conduction edge less the substrate's.", "work_of_separation_J_per_m2": "The energy to part the interface into two relaxed slabs, with the film still strained.", "shortest_distance_across_A": "The shortest distance between an atom of the substrate and one of the film.", "interface_dipole_eV": "How far joining raises the film's levels against the substrate's, from where a common vacuum level puts them."}, "search": ["the learned potential PET-MAD, with D3's dispersion, relaxed 32 placings of 2 pairs of endings, and has a work of separation of 0.93 J/m² for this one", "SrTiO₃ ends, before relaxing and in one cell of its face, in TiO₂, SrO at 2.0 Å", "MgF₂ ends, before relaxing and in one cell of its face, in F, Mg₂F₂ at 1.3 Å, F at 2.6 Å"], "other_endings": ["in the same DFT with SrTiO₃ ending in SrO, TiO₂ at 2.0 Å, which ranks 0.03 J/m² behind: valence offset −3.62 eV, conduction offset +2.68 eV, dipole +3.07 eV and work of separation 0.81 J/m², with a bare ionisation energy of 4.59 eV for SrTiO₃ and Mg–O nearest across (its joined cell's furthest atom, of Mg, moved 1.21 Å; less sure, for a rearranged joined cell)"], "bonding": "shortest distance across 1.99 Å (F–Ti, the film's atom first); contacts within 1.17 times their covalent radii and 0.7 Å of both atoms' shortest: F–Ti 3.9 per nm² at 1.99–2.12 Å, Mg–O 2.6 per nm² at 2.05–2.08 Å, Mg–Ti 1.3 per nm² at 3.47 Å", "structure": {"cell_A": [[3.902, 7.804, 0.0], [-7.804, 3.902, 0.0], [0.0, 0.0, 51.2]], "symbols": "Sr O Ti O O Sr O Ti O O Sr O Ti O O Sr O Ti O O Sr O Ti O O Sr O Ti O O Sr O Ti O O Sr O Ti O O Sr O Ti O O Sr O Ti O O Sr O Ti O O Sr O Ti O O Sr O Ti O O Sr O Ti O O Sr O Ti O O Sr O Ti O O Sr O Ti O O Sr O Ti O O Sr O Ti O O Sr O Ti O O Sr O Ti O O Sr O Ti O O Sr O Ti O O Sr O Ti O O Sr O Ti O O F Mg Mg F F F F Mg Mg F F F F Mg Mg F F F F Mg Mg F F F F Mg Mg F F F F Mg Mg F F F F Mg Mg F F F F Mg Mg F F F F Mg Mg F F F F Mg Mg F F F F Mg Mg F F F F Mg Mg F F F F Mg Mg F F F F Mg Mg F F F F Mg Mg F F F F Mg Mg F F F F Mg Mg F F F F Mg Mg F F F F Mg Mg F F F F Mg Mg F F F F Mg Mg F F F F Mg Mg F F F F Mg Mg F F F F Mg Mg F F F", "substrate_atoms": 125, "positions_from_the_learned_potential_A": [[-3.9, 3.9, 6.76], [-1.95, 5.85, 6.55], [-1.95, 5.85, 8.45], [-3.9, 5.85, 8.5], [-1.95, 3.9, 8.49], [-3.9, 3.9, 10.5], [-1.95, 5.85, 10.46], [-1.95, 5.85, 12.4], [-3.9, 5.85, 12.4], [-1.95, 3.9, 12.4], [-3.9, 3.9, 14.35], [-1.95, 5.85, 14.35], [-1.95, 5.85, 16.3], [-3.9, 5.85, 16.3], [-1.95, 3.9, 16.3], [-3.9, 3.9, 18.25], [-1.95, 5.85, 18.25], [-2.02, 5.87, 20.21], [-3.89, 5.84, 20.08], [-1.92, 3.87, 20.23], [-3.9, 3.88, 22.2], [-2.17, 5.79, 22.19], [-2.0, 6.01, 24.1], [-3.73, 5.85, 24.76], [-1.96, 3.77, 24.04], [-3.9, 7.81, 6.76], [-1.95, 9.75, 6.55], [-1.95, 9.76, 8.45], [-3.9, 9.75, 8.5], [-1.95, 7.8, 8.49], [-3.9, 7.8, 10.5], [-1.95, 9.75, 10.46], [-1.95, 9.76, 12.4], [-3.9, 9.76, 12.4], [-1.95, 7.8, 12.4], [-3.9, 7.8, 14.35], [-1.95, 9.76, 14.35], [-1.95, 9.76, 16.3], [-3.9, 9.76, 16.3], [-1.95, 7.8, 16.3], [-3.9, 7.8, 18.25], [-1.95, 9.76, 18.25], [-1.98, 9.78, 20.18], [-3.89, 9.74, 20.16], [-1.94, 7.78, 20.2], [-3.94, 7.88, 22.18], [-1.93, 9.76, 22.06], [-2.03, 9.85, 23.97], [-3.86, 9.79, 24.02], [-2.0, 7.81, 23.82], [-7.8, 3.9, 6.76], [-5.86, 5.85, 6.55], [-5.85, 5.85, 8.45], [-0.0, 1.95, 8.5], [-5.85, 3.9, 8.49], [-7.8, 3.9, 10.5], [-5.85, 5.85, 10.46], [-5.85, 5.85, 12.4], [0.0, 1.95, 12.4], [-5.85, 3.9, 12.4], [0.0, 0.0, 14.35], [-5.85, 5.85, 14.35], [-5.85, 5.85, 16.3], [0.0, 1.95, 16.3], [-5.85, 3.9, 16.3], [0.0, 0.0, 18.25], [-5.85, 5.85, 18.25], [-5.86, 5.88, 20.21], [0.04, 1.95, 20.26], [-5.85, 3.91, 20.19], [-7.77, 3.91, 22.15], [-5.59, 5.89, 22.18], [-5.97, 5.88, 24.04], [0.07, 1.92, 23.8], [-5.75, 3.89, 23.85], [0.0, 3.9, 6.76], [1.95, 5.85, 6.55], [1.95, 5.85, 8.45], [-0.0, 5.85, 8.5], [-5.85, 7.8, 8.49], [0.0, 3.9, 10.5], [1.95, 5.85, 10.46], [1.95, 5.85, 12.4], [0.0, 5.85, 12.4], [1.95, 3.9, 12.4], [0.0, 3.9, 14.35], [1.95, 5.85, 14.35], [1.95, 5.85, 16.3], [0.0, 5.85, 16.3], [1.95, 3.9, 16.3], [0.0, 3.9, 18.25], [1.95, 5.85, 18.25], [1.91, 5.89, 20.17], [0.0, 5.85, 20.27], [-5.84, 7.82, 20.23], [-0.08, 3.93, 22.23], [2.04, 6.04, 22.16], [1.86, 5.89, 23.98], [0.03, 5.86, 23.83], [-5.77, 7.82, 24.04], [0.0, 7.81, 6.76], [-1.95, 1.95, 6.55], [-1.95, 1.95, 8.45], [-0.0, 9.75, 8.5], [1.95, 7.8, 8.49], [0.0, 7.8, 10.5], [-1.95, 1.95, 10.46], [-1.95, 1.95, 12.4], [-3.9, 1.95, 12.4], [1.95, 7.8, 12.4], [0.0, 7.8, 14.35], [-1.95, 1.95, 14.35], [-1.95, 1.95, 16.3], [-3.9, 1.95, 16.3], [1.95, 7.8, 16.3], [0.0, 7.8, 18.25], [-1.95, 1.95, 18.25], [-1.98, 1.95, 20.17], [-3.88, 1.94, 20.16], [1.98, 7.8, 20.09], [-0.09, 7.83, 22.14], [-1.98, 1.74, 22.12], [-2.04, 1.96, 23.96], [0.04, 9.66, 24.0], [2.01, 7.75, 24.6], [2.06, 7.81, 44.65], [-6.73, 4.88, 43.21], [2.54, 6.35, 43.52], [-3.45, 10.85, 43.43], [-5.13, 3.79, 43.45], [2.05, 7.81, 42.09], [-6.72, 4.88, 41.31], [2.05, 7.81, 40.12], [-6.24, 3.42, 40.02], [-4.46, 4.01, 40.08], [-4.12, 10.63, 40.08], [-6.72, 4.88, 38.79], [2.05, 7.81, 38.1], [-6.73, 4.88, 36.82], [2.54, 6.34, 36.82], [-3.48, 10.84, 36.83], [-5.09, 3.8, 36.82], [2.05, 7.81, 35.55], [-6.73, 4.88, 34.86], [2.05, 7.81, 33.59], [-6.24, 3.42, 33.59], [-4.46, 4.01, 33.59], [-4.12, 10.62, 33.58], [-6.72, 4.88, 32.31], [2.05, 7.81, 31.62], [-6.73, 4.88, 30.36], [2.53, 6.38, 30.34], [-3.49, 10.84, 30.34], [-5.1, 3.8, 30.32], [2.04, 7.8, 28.95], [-6.8, 4.9, 28.39], [2.05, 7.8, 26.66], [-6.23, 3.48, 27.13], [-4.42, 3.96, 27.02], [-4.12, 10.65, 26.99], [-6.46, 5.1, 25.94], [-4.77, 8.79, 44.65], [-1.85, 9.76, 43.21], [-4.29, 7.32, 43.52], [-2.47, 7.93, 43.43], [-0.25, 8.67, 43.45], [-4.78, 8.78, 42.09], [-1.85, 9.76, 41.31], [-4.78, 8.78, 40.12], [-1.36, 8.3, 40.02], [0.42, 8.89, 40.08], [-3.14, 7.7, 40.08], [-1.85, 9.76, 38.79], [-4.78, 8.78, 38.1], [-1.85, 9.76, 36.82], [-4.29, 7.32, 36.82], [-2.51, 7.92, 36.83], [-0.22, 8.67, 36.82], [-4.77, 8.78, 35.55], [-1.85, 9.76, 34.86], [-4.78, 8.78, 33.59], [-1.36, 8.3, 33.59], [0.42, 8.89, 33.59], [-3.14, 7.7, 33.58], [-1.85, 9.76, 32.31], [-4.78, 8.78, 31.62], [-1.85, 9.76, 30.36], [-4.29, 7.3, 30.33], [-2.51, 7.91, 30.3], [-0.22, 8.67, 30.35], [-4.81, 8.82, 29.09], [-1.84, 9.77, 28.39], [-4.74, 8.8, 27.19], [-1.36, 8.25, 27.13], [0.42, 8.88, 26.94], [-3.17, 7.74, 27.08], [-1.88, 9.75, 25.95], [-3.8, 5.86, 44.65], [-0.87, 6.83, 43.21], [-3.31, 4.4, 43.52], [-1.49, 5.0, 43.43], [0.72, 5.74, 43.45], [-3.8, 5.86, 42.09], [-0.87, 6.83, 41.31], [-3.8, 5.86, 40.12], [-0.39, 5.37, 40.02], [1.39, 5.96, 40.08], [-2.16, 4.78, 40.08], [-0.87, 6.83, 38.79], [-3.8, 5.86, 38.1], [-0.87, 6.83, 36.82], [-3.31, 4.39, 36.82], [-1.53, 4.99, 36.83], [0.76, 5.75, 36.82], [-3.8, 5.86, 35.55], [-0.88, 6.83, 34.86], [-3.8, 5.86, 33.59], [-0.39, 5.37, 33.59], [1.4, 5.97, 33.59], [-2.17, 4.77, 33.58], [-0.87, 6.83, 32.31], [-3.8, 5.86, 31.62], [-0.87, 6.83, 30.35], [-3.32, 4.41, 30.33], [-1.54, 4.99, 30.33], [0.76, 5.75, 30.38], [-3.82, 5.85, 29.0], [-0.75, 6.82, 28.38], [-3.81, 5.85, 26.84], [-0.37, 5.31, 27.11], [1.45, 5.91, 26.68], [-2.19, 4.72, 27.17], [-1.17, 6.64, 25.94], [-2.82, 2.93, 44.65], [0.1, 3.91, 43.21], [-2.34, 1.47, 43.52], [-0.52, 2.07, 43.43], [-6.11, 6.71, 43.45], [-2.83, 2.93, 42.09], [0.1, 3.91, 41.31], [-2.83, 2.93, 40.12], [0.59, 2.44, 40.02], [-5.44, 6.94, 40.08], [-1.19, 1.85, 40.08], [0.1, 3.91, 38.79], [-2.83, 2.93, 38.1], [0.1, 3.91, 36.82], [-2.34, 1.47, 36.82], [-0.56, 2.06, 36.83], [-6.07, 6.72, 36.82], [-2.82, 2.93, 35.55], [0.1, 3.9, 34.86], [-2.82, 2.93, 33.59], [0.59, 2.44, 33.59], [-5.43, 6.94, 33.59], [-1.19, 1.85, 33.58], [0.1, 3.91, 32.31], [-2.83, 2.93, 31.62], [0.1, 3.91, 30.39], [-2.33, 1.43, 30.34], [-0.56, 2.06, 30.35], [-6.07, 6.72, 30.35], [-2.82, 2.89, 29.09], [0.12, 3.93, 28.46], [-2.83, 2.91, 27.2], [0.57, 2.51, 27.15], [-5.41, 7.01, 27.12], [-1.23, 1.86, 26.78], [0.07, 3.88, 25.96]], "relaxed_positions_A": [[-3.9, 3.9, 6.76], [-1.95, 5.85, 6.55], [-1.95, 5.85, 8.45], [-3.9, 5.85, 8.5], [-1.95, 3.9, 8.49], [-3.9, 3.9, 10.5], [-1.95, 5.85, 10.46], [-1.95, 5.85, 12.4], [-3.9, 5.85, 12.4], [-1.95, 3.9, 12.4], [-3.9, 3.9, 14.35], [-1.95, 5.85, 14.35], [-1.95, 5.85, 16.3], [-3.9, 5.85, 16.3], [-1.95, 3.9, 16.3], [-3.9, 3.9, 18.25], [-1.95, 5.85, 18.25], [-2.01, 5.87, 20.21], [-3.89, 5.84, 20.08], [-1.93, 3.87, 20.23], [-3.9, 3.88, 22.2], [-2.17, 5.78, 22.19], [-2.0, 6.02, 24.1], [-3.73, 5.85, 24.77], [-1.96, 3.76, 24.04], [-3.9, 7.81, 6.76], [-1.95, 9.75, 6.55], [-1.95, 9.76, 8.45], [-3.9, 9.75, 8.5], [-1.95, 7.8, 8.49], [-3.9, 7.8, 10.5], [-1.95, 9.75, 10.46], [-1.95, 9.76, 12.4], [-3.9, 9.76, 12.4], [-1.95, 7.8, 12.4], [-3.9, 7.8, 14.35], [-1.95, 9.76, 14.35], [-1.95, 9.76, 16.3], [-3.9, 9.76, 16.3], [-1.95, 7.8, 16.3], [-3.9, 7.8, 18.25], [-1.95, 9.76, 18.25], [-1.98, 9.78, 20.18], [-3.9, 9.74, 20.16], [-1.94, 7.78, 20.2], [-3.94, 7.88, 22.18], [-1.94, 9.76, 22.07], [-2.03, 9.84, 23.98], [-3.86, 9.79, 24.03], [-2.0, 7.81, 23.82], [-7.8, 3.9, 6.76], [-5.86, 5.85, 6.55], [-5.85, 5.85, 8.45], [-0.0, 1.95, 8.5], [-5.85, 3.9, 8.49], [-7.8, 3.9, 10.5], [-5.85, 5.85, 10.46], [-5.85, 5.85, 12.4], [0.0, 1.95, 12.4], [-5.85, 3.9, 12.4], [0.0, 0.0, 14.35], [-5.85, 5.85, 14.35], [-5.85, 5.85, 16.3], [0.0, 1.95, 16.3], [-5.85, 3.9, 16.3], [0.0, 0.0, 18.25], [-5.85, 5.85, 18.25], [-5.86, 5.88, 20.2], [0.04, 1.95, 20.26], [-5.85, 3.91, 20.19], [-7.77, 3.9, 22.15], [-5.59, 5.88, 22.18], [-5.96, 5.88, 24.04], [0.08, 1.92, 23.8], [-5.75, 3.88, 23.85], [0.0, 3.9, 6.76], [1.95, 5.85, 6.55], [1.95, 5.85, 8.45], [-0.0, 5.85, 8.5], [-5.85, 7.8, 8.49], [0.0, 3.9, 10.5], [1.95, 5.85, 10.46], [1.95, 5.85, 12.4], [0.0, 5.85, 12.4], [1.95, 3.9, 12.4], [0.0, 3.9, 14.35], [1.95, 5.85, 14.35], [1.95, 5.85, 16.3], [0.0, 5.85, 16.3], [1.95, 3.9, 16.3], [0.0, 3.9, 18.25], [1.95, 5.85, 18.25], [1.92, 5.88, 20.17], [0.0, 5.85, 20.27], [-5.84, 7.82, 20.23], [-0.08, 3.92, 22.23], [2.04, 6.05, 22.16], [1.86, 5.88, 23.98], [0.03, 5.86, 23.83], [-5.77, 7.83, 24.04], [0.0, 7.81, 6.76], [-1.95, 1.95, 6.55], [-1.95, 1.95, 8.45], [-0.0, 9.75, 8.5], [1.95, 7.8, 8.49], [0.0, 7.8, 10.5], [-1.95, 1.95, 10.46], [-1.95, 1.95, 12.4], [-3.9, 1.95, 12.4], [1.95, 7.8, 12.4], [0.0, 7.8, 14.35], [-1.95, 1.95, 14.35], [-1.95, 1.95, 16.3], [-3.9, 1.95, 16.3], [1.95, 7.8, 16.3], [0.0, 7.8, 18.25], [-1.95, 1.95, 18.25], [-1.98, 1.95, 20.17], [-3.89, 1.95, 20.16], [1.97, 7.8, 20.09], [-0.09, 7.83, 22.14], [-1.98, 1.74, 22.13], [-2.04, 1.95, 23.96], [0.04, 9.65, 24.0], [2.01, 7.74, 24.63], [2.05, 7.81, 44.67], [-6.73, 4.88, 43.23], [2.54, 6.35, 43.54], [-3.45, 10.85, 43.45], [-5.13, 3.79, 43.47], [2.05, 7.81, 42.12], [-6.73, 4.88, 41.34], [2.05, 7.81, 40.14], [-6.24, 3.42, 40.04], [-4.46, 4.01, 40.1], [-4.12, 10.63, 40.1], [-6.73, 4.88, 38.81], [2.05, 7.81, 38.12], [-6.73, 4.88, 36.85], [2.54, 6.34, 36.85], [-3.48, 10.84, 36.85], [-5.1, 3.8, 36.84], [2.05, 7.81, 35.57], [-6.73, 4.88, 34.88], [2.05, 7.81, 33.61], [-6.24, 3.42, 33.61], [-4.46, 4.01, 33.61], [-4.12, 10.62, 33.61], [-6.73, 4.88, 32.34], [2.05, 7.81, 31.65], [-6.73, 4.88, 30.38], [2.53, 6.38, 30.35], [-3.48, 10.84, 30.37], [-5.1, 3.8, 30.35], [2.04, 7.8, 28.98], [-6.8, 4.9, 28.41], [2.05, 7.8, 26.67], [-6.24, 3.48, 27.14], [-4.42, 3.96, 27.04], [-4.12, 10.65, 27.01], [-6.45, 5.1, 25.95], [-4.77, 8.79, 44.67], [-1.85, 9.76, 43.23], [-4.29, 7.32, 43.54], [-2.47, 7.93, 43.45], [-0.26, 8.67, 43.47], [-4.78, 8.78, 42.12], [-1.85, 9.76, 41.34], [-4.78, 8.78, 40.14], [-1.36, 8.3, 40.04], [0.42, 8.89, 40.1], [-3.14, 7.7, 40.1], [-1.85, 9.76, 38.81], [-4.78, 8.78, 38.12], [-1.85, 9.76, 36.85], [-4.29, 7.32, 36.85], [-2.51, 7.92, 36.85], [-0.22, 8.67, 36.84], [-4.78, 8.78, 35.57], [-1.85, 9.76, 34.88], [-4.78, 8.78, 33.61], [-1.36, 8.3, 33.61], [0.42, 8.89, 33.61], [-3.14, 7.7, 33.61], [-1.85, 9.76, 32.34], [-4.78, 8.78, 31.65], [-1.85, 9.76, 30.38], [-4.29, 7.3, 30.34], [-2.51, 7.91, 30.33], [-0.22, 8.67, 30.38], [-4.8, 8.82, 29.1], [-1.84, 9.77, 28.41], [-4.74, 8.81, 27.19], [-1.35, 8.25, 27.14], [0.42, 8.88, 26.97], [-3.16, 7.73, 27.1], [-1.88, 9.75, 25.96], [-3.8, 5.86, 44.67], [-0.88, 6.83, 43.23], [-3.31, 4.4, 43.54], [-1.5, 5.0, 43.45], [0.72, 5.74, 43.47], [-3.81, 5.86, 42.12], [-0.87, 6.83, 41.34], [-3.8, 5.86, 40.14], [-0.39, 5.37, 40.04], [1.39, 5.96, 40.1], [-2.17, 4.78, 40.1], [-0.87, 6.83, 38.81], [-3.8, 5.86, 38.12], [-0.88, 6.83, 36.85], [-3.31, 4.39, 36.85], [-1.53, 4.99, 36.85], [0.76, 5.75, 36.84], [-3.8, 5.86, 35.57], [-0.88, 6.83, 34.88], [-3.8, 5.86, 33.61], [-0.39, 5.37, 33.61], [1.39, 5.97, 33.61], [-2.17, 4.77, 33.61], [-0.87, 6.83, 32.34], [-3.8, 5.86, 31.65], [-0.87, 6.83, 30.37], [-3.32, 4.41, 30.34], [-1.54, 4.99, 30.36], [0.76, 5.75, 30.41], [-3.82, 5.85, 29.02], [-0.75, 6.83, 28.4], [-3.81, 5.85, 26.84], [-0.37, 5.31, 27.13], [1.45, 5.91, 26.73], [-2.19, 4.72, 27.19], [-1.17, 6.64, 25.95], [-2.82, 2.93, 44.67], [0.1, 3.91, 43.23], [-2.34, 1.47, 43.54], [-0.52, 2.07, 43.45], [-6.11, 6.71, 43.47], [-2.83, 2.93, 42.12], [0.1, 3.91, 41.34], [-2.83, 2.93, 40.14], [0.59, 2.44, 40.04], [-5.44, 6.94, 40.1], [-1.19, 1.85, 40.1], [0.1, 3.91, 38.81], [-2.83, 2.93, 38.12], [0.1, 3.91, 36.85], [-2.34, 1.47, 36.85], [-0.56, 2.06, 36.85], [-6.07, 6.72, 36.84], [-2.82, 2.93, 35.57], [0.1, 3.9, 34.88], [-2.83, 2.93, 33.61], [0.59, 2.44, 33.61], [-5.43, 6.94, 33.61], [-1.19, 1.85, 33.61], [0.1, 3.91, 32.34], [-2.83, 2.93, 31.65], [0.1, 3.91, 30.41], [-2.33, 1.43, 30.35], [-0.56, 2.06, 30.38], [-6.07, 6.72, 30.38], [-2.82, 2.89, 29.1], [0.11, 3.92, 28.48], [-2.83, 2.92, 27.2], [0.57, 2.51, 27.16], [-5.41, 7.01, 27.14], [-1.23, 1.85, 26.8], [0.07, 3.88, 25.98]], "largest_force_eV_per_A": 0.029}, "run_times": ["structure search with the learned potential PET-MAD and D3 (269 atoms): 949 s on 16 vCPUs (AMD EPYC).", "r²SCAN+rVV10 potentials and edges of a bulk crystal in our DFT code, 2 runs (5 to 6 atoms): 3 to 4 s each on 16 vCPUs (AMD EPYC).", "HSE06 band edges of a bulk crystal in our DFT code, 2 runs (5 to 6 atoms): 5 s each on 16 vCPUs (Intel Xeon).", "r²SCAN+rVV10 relaxation of a slab in our DFT code, 5 runs (125 to 269 atoms): 54 to 1,548 s each on 16 vCPUs (AMD EPYC).", "r²SCAN+rVV10 single point of a slab in our DFT code, 2 runs (269 atoms): 607 to 611 s each on 60 vCPUs (AMD EPYC, Intel Xeon).", "r²SCAN+rVV10 single point of a slab in our DFT code, 3 runs (125 to 144 atoms): 66 to 159 s each on 16 vCPUs (AMD EPYC)."]}